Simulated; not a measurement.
{"series": "Single impacts of Ar on bare Si(100), with buckled dimers (p(2×2)), along the normal, aimed at point 2 of an evenly scattered sequence", "what_changes": "the impact's energy", "about": "These values are gathered from the members' own records, and the series may have further members that aren't given here. A pair of members is compared in the methods that have both. The methods disagree on it if two put it in opposite orders, each by more than any stated margin, and it's otherwise too close to tell if one is within that margin. Signs are counted likewise. A percentage is null where the mean size is within the margin. Agreement between methods doesn't show that they're right.", "quantities": [{"quantity": "the share of its energy that the projectile takes away, in %", "methods_and_checks": ["Each value is from one trajectory of a neutral atom into a slab at rest, by Born–Oppenheimer dynamics in VASP in the functional that is named. It hasn't been checked against measurements. The periodic cells are small, which can change what leaves and the damage. Such cells were tested against much larger ones with Ar, on a learned potential. Where either cell lost an atom off its top, both lost as many in about 70%. The counts of broken bonds differed by 28% of their mean. Bonds are judged by distance."], "members": [{"member": "25 eV", "note": "In r²SCAN: The Ar is reflected, and keeps 1.30 eV (5.2% of its energy). Nothing else leaves within 414 fs. Once relaxed, atoms of the slab that have moved by over 1 Å: 3 Si (the deepest began 2.7 Å beneath the host's top), of which 1 took a like atom's place. The furthest move is 4.66 Å. Bonds between its remaining atoms that are broken: 8 Si–Si. New ones: 8 Si–Si (2.27 to 2.43 Å).", "r²SCAN": 5.2}, {"member": "50 eV", "note": "In r²SCAN: The Ar is reflected, and keeps 1.96 eV (3.9% of its energy). Nothing else leaves within 377 fs. Once relaxed, atoms of the slab that have moved by over 1 Å: 8 Si (the deepest began 6.9 Å beneath the host's top), of which 4 took a like atom's place. The furthest move is 6.98 Å. Bonds between its remaining atoms that are broken: 15 Si–Si. New ones: 25 Si–Si (2.31 to 2.76 Å). Its own record lists a doubt.", "r²SCAN": 3.9}]}, {"quantity": "the projectile's greatest depth beneath the host's highest atom, in Å", "methods_and_checks": ["Each value is from one trajectory of a neutral atom into a slab at rest, by Born–Oppenheimer dynamics in VASP in the functional that is named. It hasn't been checked against measurements."], "members": [{"member": "25 eV", "r²SCAN": 1.31}, {"member": "50 eV", "note": "Its own record lists a doubt.", "r²SCAN": 2.8}]}, {"quantity": "the greatest kinetic energy of any of the slab's atoms, in eV", "methods_and_checks": ["Each value is from one trajectory of a neutral atom into a slab at rest, by Born–Oppenheimer dynamics in VASP in the functional that is named. It hasn't been checked against measurements."], "members": [{"member": "25 eV", "r²SCAN": 8.99}, {"member": "50 eV", "note": "Its own record lists a doubt.", "r²SCAN": 26.29}]}, {"quantity": "the potential energy at the step with the greatest force on the projectile, in eV", "methods_and_checks": ["Single points in VASP on structures from one r²SCAN trajectory for each member, counted from the slab at rest and the projectile far away. All the methods share those structures, and what an impact leaves is partly chance, so their agreement doesn't make a jump between members a trend. No such energy has been checked against a measurement."], "members": [{"member": "25 eV", "r²SCAN": 10.47, "r²SCAN+rVV10": 10.31, "PBEsol": 9.69, "RPBE": 10.91}, {"member": "50 eV", "note": "Its own record lists a doubt.", "r²SCAN": 19.75, "r²SCAN+rVV10": 19.58, "PBEsol": 18.8, "RPBE": 20.37}], "agreement": {"margin": 0.2, "all methods": {"on_each_member's_sign": {"agree": 2, "disagree": 0}, "on_each_pair's_order": {"agree": 1, "disagree": 0}}, "r²SCAN+rVV10 against r²SCAN": {"on_each_member's_sign": {"agree": 2, "disagree": 0}, "on_each_pair's_order": {"agree": 1, "disagree": 0}, "mean_difference": -0.165, "mean_absolute_difference_as_percent_of_the_mean_size": 1.1, "mean_absolute_difference_in_changes_between_members_as_percent_of_their_mean_size": 0.1}, "PBEsol against r²SCAN": {"on_each_member's_sign": {"agree": 2, "disagree": 0}, "on_each_pair's_order": {"agree": 1, "disagree": 0}, "mean_difference": -0.865, "mean_absolute_difference_as_percent_of_the_mean_size": 5.7, "mean_absolute_difference_in_changes_between_members_as_percent_of_their_mean_size": 1.8}, "RPBE against r²SCAN": {"on_each_member's_sign": {"agree": 2, "disagree": 0}, "on_each_pair's_order": {"agree": 1, "disagree": 0}, "mean_difference": 0.53, "mean_absolute_difference_as_percent_of_the_mean_size": 3.5, "mean_absolute_difference_in_changes_between_members_as_percent_of_their_mean_size": 1.9}}}, {"quantity": "the lasting energy of the relaxed slab and of all that left it, in eV", "methods_and_checks": ["Single points in VASP on structures from one r²SCAN trajectory for each member, counted from the slab at rest and the projectile far away. All the methods share those structures, and what an impact leaves is partly chance, so their agreement doesn't make a jump between members a trend. No such energy has been checked against a measurement. The periodic cells are small, which can change what leaves and the damage. Such cells were tested against much larger ones with Ar, on a learned potential. Where either cell lost an atom off its top, both lost as many in about 70%. The counts of broken bonds differed by 28% of their mean. Bonds are judged by distance."], "members": [{"member": "25 eV", "note": "One k-point couples the damage to its periodic images, so each method's value includes +0.49 eV, by which a shifted 2×2 mesh changes r²SCAN's on the same structures.", "r²SCAN": 1.83, "r²SCAN+rVV10": 1.78, "PBEsol": 1.52, "RPBE": 1.92}, {"member": "50 eV", "note": "One k-point couples the damage to its periodic images, so each method's value includes +1.01 eV, by which a shifted 2×2 mesh changes r²SCAN's on the same structures. Its own record lists a doubt."}]}]}